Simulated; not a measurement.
{"material": "P-6m2 TaN(11-20) on P-1 CaGe₂O₅(10-1)", "family": "metals on semiconductors and insulators", "design": {"substrate": "CaGe2O5", "film": "TaN P-6m2", "fit": 1}, "method": "One abrupt interface between two stoichiometric slabs in vacuum, at 0 K, with the film strained to the substrate. Indices are on the axes of each space group's standard setting. Each crystal was relaxed beforehand in r²SCAN+rVV10 in VASP. The learned potential PET-MAD ranked its faces and endings, and with D3 chose the arrangement, and but for magnetic metals and some other magnets set the film's thinning and inner displacements and each slab's far face, which DFT holds as they are. r²SCAN+rVV10 in our DFT code (PAW, 480 eV, dipole correction) relaxed up to 6 Å on each side of the interface, and the same atoms of each slab alone, for up to three pairs of endings. The values are those of the pair with the highest work of separation less the cost of its two cuts, which is the potential's less what the bare slabs gain in DFT. Band edges are those of the unstrained bulk crystals in HSE06, plus any spin–orbit shift from r²SCAN in VASP, lined up by the atoms' potentials in each slab's middle, and followed to the interface along any field there.", "check_against_measurements": {"summary": "The barriers were compared with published measurements on 249 pairs, whatever face was measured and with a pair's two barriers related by its measured gap, and were 0.45 eV off for electrons and 0.53 for holes (root mean square), with the largest misses on wide gaps. Their differences between two substrates under one metal beat predicting none, though for electrons only narrowly without the gaps of over 5 eV, but those between two metals on one substrate didn't: they were 0.44 eV off against 0.38, though 70% of those measured at 0.2 eV or more had the right sign. The works were compared with those of 62 pairs, mostly from liquid drops on ceramics or glass and then raised by 28% (the median by which the solid metals' calculated surface energies exceed their liquids' measured surface tensions), and were 0.76 J/m² too high on average, most of all on nitrides, SiC and diamond, and their differences were worse than predicting none (1.04 against 0.54 J/m²). The dipole is unchecked. Where two metals' barriers were calculated to differ by 0.65 eV or more, the measured difference was typically a third of that, so a ranking of metals is the calculation's, and may not hold in real contacts. The 25 electron barriers that were calculated at 0.6 eV or less, with 1.5 eV or more for holes, were 0.5 eV too low on average. About a fifth of the library was added after this comparison: most of its magnets, ordered alloys and semimetals, every crystal of over 24 atoms, and those with Pr, Nd or a noble gas. Eleven electron barriers with those metals, seven of them Cr's, were then 0.77 eV off, or 0.43 without Cr on BN, which was 2.2 eV too low. Three more were stopped unfinished.", "properties": {"electron barrier": {"bar": "missed, with an error in a change of substrate of 0.63 eV, against a bar of 0.40 and 1.31 for predicting no change", "least_change_taken_as_resolved": "0.65 eV"}, "hole barrier": {"bar": "missed, with an error in a change of substrate of 0.80 eV, against a bar of 0.40 and 1.71 for predicting no change", "least_change_taken_as_resolved": "0.8 eV"}}, "failed": {"a barrier's change between two metals on one substrate": "an error of 0.44 eV, against a bar of 0.40 and 0.38 for predicting no change", "work of separation": "an error in a change of 1.04 J/m², against a bar of 0.45 and 0.54 for predicting no change"}}, "known_limit": "Against measurements of liquid metals on crystals with a gap, this method's works of separation did worse than predicting no change. They are those of ideal, clean faces, and can be many times the measured ones, above all on diamond, SiC and nitrides.", "warnings": ["Nothing tests how far the two crystals would react in time, or whether this interface could be grown. Other faces, endings or oxygen contents can give very different values."], "caution": "Some of these results are doubtful; see the notes after them.", "substrate": {"formula": "CaGe2O5", "space_group": "P-1", "lattice_lengths_A": [5.413, 5.526, 6.858], "face": "(10-1)", "cells_in_the_ending": 1, "outer_planes_before_relaxing": "O₃, Ge at 0.7 Å, Ge at 1.0 Å, Ge at 1.3 Å", "on_the_relaxed_bare_face": "each element's outermost atom lies at a depth of 0.0 Å for O, 0.6 Å for Ge and 2.7 Å for Ca", "hse06_gap_eV": 4.67, "r2scan_rvv10_gap_without_spin_orbit_coupling_eV": 3.48, "spin_orbit_coupling_included": true, "bare_ionisation_energy_eV": 9.07, "bare_electron_affinity_eV": 4.4}, "film": {"formula": "TaN", "space_group": "P-6m2", "lattice_lengths_A": [2.931, 2.931, 2.881], "face": "(11-20)", "cells_in_the_ending": 1, "outer_planes_before_relaxing": "TaN, TaN at 1.5 Å, TaN at 2.9 Å", "on_the_relaxed_bare_face": "each element's outermost atom lies at a depth of 0.0 Å for Ta and 0.1 Å for N", "note": "The lattice lengths are the unstrained crystal's, and the bare levels the strained film's.", "bare_work_function_eV": 4.62}, "fit": "5 cells of TaN(11-20) on 2 of CaGe₂O₅(10-1), with [1-10-2] along [101], in 78.1 Å² and 208 atoms; the film is strained by +5.0% and +1.8% in the plane and −1.2% along its normal", "values": {"electron_barrier_eV": 1.7, "hole_barrier_eV": 2.97, "work_of_separation_J_per_m2": 3.1, "shortest_distance_across_A": 1.97, "interface_dipole_eV": -1.48}, "standard_errors": {"work_of_separation_J_per_m2": 0.17, "electron_barrier_eV": 0.59, "hole_barrier_eV": 0.59, "interface_dipole_eV": 1.75, "shortest_distance_across_A": 0.02}, "definitions": {"electron_barrier_eV": "The substrate's conduction edge less the Fermi level.", "hole_barrier_eV": "The Fermi level less the substrate's valence edge.", "work_of_separation_J_per_m2": "The energy to part the interface into two relaxed slabs, with the film still strained.", "shortest_distance_across_A": "The shortest distance between an atom of the substrate and one of the film.", "interface_dipole_eV": "How far joining raises the film's levels against the substrate's, from where a common vacuum level puts them.", "standard_errors": "Rough allowances for tied endings, a field in a slab, charge in r²SCAN's bands or a semimetal's gap on the k-mesh. They aren't statistical, and leave out the method's own error."}, "search": ["the learned potential PET-MAD, with D3's dispersion, relaxed 32 placings of 2 pairs of endings, and has a work of separation of 3.09 J/m² for this one", "CaGe₂O₅ ends, before relaxing and in one cell of its face, in O₃, Ge at 0.7 Å, Ge at 1.0 Å, Ge at 1.3 Å", "TaN ends, before relaxing and in one cell of its face, in TaN, TaN at 1.5 Å, TaN at 2.9 Å"], "other_endings": ["in the same DFT with CaGe₂O₅ ending in O₂, Ca at 0.4 Å, Ge at 0.9 Å, Ca at 1.4 Å, which ranks 0.33 J/m² behind: electron barrier 0.52 eV, hole barrier 4.15 eV, dipole +2.02 eV and work of separation 2.77 J/m², with a bare ionisation energy of 6.76 eV for CaGe₂O₅ and Ta–O nearest across (its joined cell's furthest atom, of O, moved 4.42 Å; less sure, for a rearranged joined cell, a rearranged bare slab and the start of a reaction or of mixing)", "another pair of endings ties with the first, in this ranking or in the potential's alone, so its values could have come first"], "bonding": "shortest distance across 1.97 Å (Ta–O, the film's atom first); contacts within 1.17 times their covalent radii and 0.7 Å of both atoms' shortest: Ta–O 12.8 per nm² at 1.97–2.26 Å, Ta–Ge 1.3 per nm² at 2.79 Å", "structure": {"cell_A": [[-3.35, 7.068, 0.0], [-7.701, -7.068, 0.0], [0.0, 0.0, 43.2]], "symbols": "O O Ca Ge Ca O O O O O Ge Ge Ge O O O O O Ca Ge Ca O O O O O Ge Ge Ge O O O O O Ca Ge Ca O O O O O Ge Ge Ge O O O O O Ca Ge Ca O O O O O Ge Ge Ge O O O O O Ca Ge Ca O O O O O Ge Ge Ge O O O O O Ca Ge Ca O O O O O Ge Ge Ge O O O O O Ca Ge Ca O O O O O Ge Ge Ge O O O O O Ca Ge Ca O O O O O Ge Ge Ge O O O Ta N Ta N Ta N Ta N Ta N Ta N Ta N Ta N Ta N Ta N Ta N Ta N Ta N Ta N Ta N Ta N Ta N Ta N Ta N Ta N Ta N Ta N Ta N Ta N Ta N Ta N Ta N Ta N Ta N Ta N Ta N Ta N Ta N Ta N Ta N Ta N Ta N Ta N Ta N Ta N", "substrate_atoms": 128, "positions_from_the_learned_potential_A": [[-4.75, 1.97, 6.76], [-2.31, 0.74, 6.97], [-7.86, -3.15, 7.28], [-3.27, 1.95, 7.74], [-0.4, 0.46, 7.98], [-3.79, 3.63, 8.36], [-1.37, 2.58, 8.53], [-7.31, -1.34, 8.9], [-3.69, 1.09, 9.34], [-10.14, -1.43, 9.0], [-8.74, -0.6, 9.62], [-3.82, 4.63, 9.9], [-8.88, -4.34, 10.26], [-7.42, -3.46, 10.71], [-0.85, 1.1, 10.82], [-2.58, 3.53, 10.91], [-8.57, -0.53, 11.36], [-5.97, -1.4, 11.39], [-4.12, 1.79, 11.73], [-6.93, -0.1, 12.24], [-9.74, -1.99, 12.75], [-2.34, 1.23, 13.06], [-5.27, 0.26, 13.13], [-3.53, 3.4, 13.58], [-7.52, -1.28, 13.7], [-8.55, -3.83, 13.72], [-7.15, -2.92, 14.23], [-2.29, 2.27, 14.56], [-5.13, 0.4, 14.88], [-3.73, 1.3, 15.39], [-10.28, -1.25, 15.41], [-1.04, 1.14, 15.53], [-7.01, -2.79, 15.98], [-2.24, 3.32, 16.05], [-8.07, -0.54, 16.36], [-3.17, 4.64, 16.87], [-8.15, -4.31, 17.37], [-6.28, -1.1, 17.69], [-9.21, -2.06, 17.76], [-1.95, 1.08, 18.2], [-3.76, 3.47, 18.33], [-4.79, 0.92, 18.34], [-3.39, 1.82, 18.86], [-6.23, -0.05, 19.18], [-9.06, -1.86, 19.48], [-7.67, -1.0, 20.05], [-8.58, -3.54, 19.88], [-2.82, 5.88, 20.16], [-3.18, 1.9, 20.6], [-0.63, 0.97, 20.69], [-6.51, -2.77, 21.24], [-1.49, 2.45, 21.21], [-4.25, 0.27, 21.95], [-2.48, 3.78, 22.0], [-7.85, -4.4, 22.48], [-3.56, 5.92, 23.13], [-2.1, 1.1, 23.42], [-8.65, -1.19, 23.21], [-7.16, -0.38, 23.92], [-2.25, 4.65, 23.57], [-8.82, -4.56, 24.1], [-3.97, 3.78, 24.51], [-4.79, 0.89, 24.39], [-8.96, -4.24, 26.03], [-6.92, -5.09, 6.76], [-7.83, 0.74, 6.97], [-5.68, 3.92, 7.28], [-8.79, 1.95, 7.74], [-5.93, 0.46, 7.98], [-5.97, -3.44, 8.36], [-6.9, 2.58, 8.53], [-1.78, -1.34, 8.9], [-9.22, 1.09, 9.34], [-4.61, -1.43, 9.0], [-3.21, -0.6, 9.62], [-6.0, -2.44, 9.9], [-6.7, 2.73, 10.26], [-5.25, 3.61, 10.71], [-6.38, 1.1, 10.82], [-4.76, -3.53, 10.91], [-3.04, -0.53, 11.36], [-3.8, 5.67, 11.39], [-6.29, -5.28, 11.73], [-1.41, -0.1, 12.24], [-4.21, -1.99, 12.75], [-7.87, 1.23, 13.06], [-7.44, -6.81, 13.13], [-5.71, -3.67, 13.58], [-2.0, -1.28, 13.7], [-6.38, 3.24, 13.72], [-4.97, 4.15, 14.23], [-7.81, 2.27, 14.56], [-7.31, -6.67, 14.88], [-9.25, 1.3, 15.39], [-4.76, -1.25, 15.41], [-6.57, 1.14, 15.53], [-4.83, 4.28, 15.98], [-4.41, -3.75, 16.05], [-2.54, -0.54, 16.36], [-5.35, -2.42, 16.87], [-5.98, 2.76, 17.37], [-4.1, 5.97, 17.69], [-3.68, -2.06, 17.76], [-7.47, 1.08, 18.2], [-5.94, -3.6, 18.33], [-6.97, -6.15, 18.34], [-8.91, 1.82, 18.86], [-0.7, -0.05, 19.18], [-3.58, -1.96, 19.49], [-2.2, -0.99, 20.02], [-6.52, 3.48, 20.03], [-5.0, -1.22, 20.17], [-8.78, 1.94, 20.63], [-6.11, 0.98, 20.66], [-4.4, 4.32, 20.97], [-7.11, 2.24, 21.51], [-9.9, 0.59, 22.22], [-4.61, -3.42, 22.35], [-5.4, 2.73, 22.27], [-5.87, -1.21, 22.9], [-7.54, 1.15, 23.0], [-3.01, -1.4, 23.15], [-1.7, -0.6, 24.11], [-4.56, -2.3, 23.81], [-5.11, 2.55, 23.94], [-7.0, -3.07, 25.06], [-7.57, -5.78, 24.84], [-6.07, 2.83, 25.41], [-3.69, -2.48, 36.44], [-6.07, 2.76, 36.43], [-4.68, 3.92, 35.18], [-5.16, -3.62, 35.17], [-3.87, -2.45, 33.67], [-5.95, 2.74, 33.66], [-4.67, 3.91, 32.24], [-5.16, -3.62, 32.23], [-3.87, -2.45, 30.79], [-5.96, 2.74, 30.81], [-4.67, 3.91, 29.37], [-5.14, -3.63, 29.4], [-3.87, -2.44, 27.9], [-5.92, 2.73, 27.94], [-4.56, 3.9, 26.47], [-5.13, -3.62, 26.71], [-2.82, 0.35, 36.44], [-1.85, -1.48, 36.43], [-0.46, -0.33, 35.18], [-4.29, -0.79, 35.17], [-3.0, 0.38, 33.67], [-1.73, -1.5, 33.66], [-0.45, -0.33, 32.24], [-4.29, -0.79, 32.23], [-3.0, 0.38, 30.78], [-1.74, -1.5, 30.8], [-0.45, -0.34, 29.34], [-4.28, -0.79, 29.38], [-3.03, 0.38, 27.87], [-1.72, -1.52, 27.83], [-3.55, 6.82, 26.44], [-4.33, -0.79, 26.63], [-7.91, 1.76, 36.44], [-6.94, -0.06, 36.43], [-5.55, 1.09, 35.18], [-9.38, 0.62, 35.17], [-8.09, 1.79, 33.67], [-6.82, -0.09, 33.66], [-5.54, 1.09, 32.24], [-9.38, 0.62, 32.23], [-8.09, 1.79, 30.79], [-6.83, -0.09, 30.79], [-5.54, 1.09, 29.36], [-9.35, 0.62, 29.39], [-8.08, 1.79, 27.91], [-6.77, -0.09, 27.8], [-5.36, 1.04, 26.39], [-9.38, 0.64, 26.68], [-8.78, -1.07, 36.44], [-7.81, -2.89, 36.43], [-6.42, -1.74, 35.18], [-2.55, 4.86, 35.17], [-8.96, -1.04, 33.67], [-7.69, -2.92, 33.66], [-6.41, -1.74, 32.24], [-2.55, 4.86, 32.23], [-8.95, -1.04, 30.77], [-7.71, -2.93, 30.77], [-6.41, -1.74, 29.32], [-2.52, 4.85, 29.34], [-8.95, -1.02, 27.87], [-7.59, -2.85, 27.85], [-6.17, -1.82, 26.38], [-2.67, 5.02, 26.58], [-1.95, 3.17, 36.44], [-0.98, 1.35, 36.43], [-7.29, -4.57, 35.18], [-3.42, 2.04, 35.17], [-2.13, 3.21, 33.67], [-0.86, 1.33, 33.66], [-7.28, -4.57, 32.24], [-3.42, 2.03, 32.23], [-2.12, 3.21, 30.76], [-0.87, 1.34, 30.78], [-7.29, -4.57, 29.32], [-3.41, 2.03, 29.37], [-2.16, 3.21, 27.7], [-0.84, 1.19, 27.92], [-6.99, -4.53, 26.39], [-3.61, 2.02, 26.69]], "relaxed_positions_A": [[-4.75, 1.97, 6.76], [-2.31, 0.74, 6.97], [-7.86, -3.15, 7.28], [-3.27, 1.95, 7.74], [-0.4, 0.46, 7.98], [-3.79, 3.63, 8.36], [-1.37, 2.58, 8.53], [-7.31, -1.34, 8.9], [-3.69, 1.09, 9.34], [-10.14, -1.43, 9.0], [-8.74, -0.6, 9.62], [-3.82, 4.63, 9.9], [-8.88, -4.34, 10.26], [-7.42, -3.46, 10.71], [-0.85, 1.1, 10.82], [-2.58, 3.53, 10.91], [-8.57, -0.53, 11.36], [-5.97, -1.4, 11.39], [-4.12, 1.79, 11.73], [-6.93, -0.1, 12.24], [-9.74, -1.99, 12.75], [-2.34, 1.23, 13.06], [-5.27, 0.26, 13.13], [-3.53, 3.4, 13.58], [-7.52, -1.28, 13.7], [-8.55, -3.83, 13.72], [-7.15, -2.92, 14.23], [-2.29, 2.27, 14.56], [-5.13, 0.4, 14.88], [-3.73, 1.3, 15.39], [-10.28, -1.25, 15.41], [-1.04, 1.14, 15.53], [-7.01, -2.79, 15.98], [-2.24, 3.32, 16.05], [-8.07, -0.54, 16.36], [-3.17, 4.64, 16.87], [-8.15, -4.31, 17.37], [-6.28, -1.1, 17.69], [-9.21, -2.06, 17.76], [-1.95, 1.08, 18.2], [-3.76, 3.47, 18.33], [-4.79, 0.92, 18.34], [-3.39, 1.82, 18.86], [-6.23, -0.05, 19.18], [-9.08, -1.87, 19.48], [-7.67, -1.01, 20.03], [-8.59, -3.55, 19.87], [-2.83, 5.88, 20.15], [-3.18, 1.89, 20.6], [-0.63, 0.97, 20.69], [-6.5, -2.79, 21.19], [-1.49, 2.45, 21.22], [-4.29, 0.3, 21.96], [-2.48, 3.81, 21.96], [-7.84, -4.37, 22.47], [-3.61, 5.9, 23.1], [-2.1, 1.14, 23.4], [-8.71, -1.16, 23.28], [-7.17, -0.39, 23.92], [-2.28, 4.62, 23.56], [-8.79, -4.52, 24.12], [-3.91, 3.75, 24.49], [-4.81, 0.9, 24.37], [-8.97, -4.28, 26.03], [-6.92, -5.09, 6.76], [-7.83, 0.74, 6.97], [-5.68, 3.92, 7.28], [-8.79, 1.95, 7.74], [-5.93, 0.46, 7.98], [-5.97, -3.44, 8.36], [-6.9, 2.58, 8.53], [-1.78, -1.34, 8.9], [-9.22, 1.09, 9.34], [-4.61, -1.43, 9.0], [-3.21, -0.6, 9.62], [-6.0, -2.44, 9.9], [-6.7, 2.73, 10.26], [-5.25, 3.61, 10.71], [-6.38, 1.1, 10.82], [-4.76, -3.53, 10.91], [-3.04, -0.53, 11.36], [-3.8, 5.67, 11.39], [-6.29, -5.28, 11.73], [-1.41, -0.1, 12.24], [-4.21, -1.99, 12.75], [-7.87, 1.23, 13.06], [-7.44, -6.81, 13.13], [-5.71, -3.67, 13.58], [-2.0, -1.28, 13.7], [-6.38, 3.24, 13.72], [-4.97, 4.15, 14.23], [-7.81, 2.27, 14.56], [-7.31, -6.67, 14.88], [-9.25, 1.3, 15.39], [-4.76, -1.25, 15.41], [-6.57, 1.14, 15.53], [-4.83, 4.28, 15.98], [-4.41, -3.75, 16.05], [-2.54, -0.54, 16.36], [-5.35, -2.42, 16.87], [-5.98, 2.76, 17.37], [-4.1, 5.97, 17.69], [-3.68, -2.06, 17.76], [-7.47, 1.08, 18.2], [-5.94, -3.6, 18.33], [-6.97, -6.15, 18.34], [-8.91, 1.82, 18.86], [-0.7, -0.05, 19.18], [-3.58, -1.95, 19.49], [-2.21, -0.97, 20.0], [-6.53, 3.5, 20.04], [-5.0, -1.21, 20.17], [-8.79, 1.95, 20.63], [-6.13, 0.99, 20.66], [-4.43, 4.39, 21.05], [-7.12, 2.25, 21.52], [-9.93, 0.62, 22.28], [-4.64, -3.42, 22.37], [-5.41, 2.73, 22.29], [-5.91, -1.21, 22.85], [-7.56, 1.14, 23.0], [-3.04, -1.38, 23.16], [-1.73, -0.56, 24.09], [-4.61, -2.27, 23.79], [-5.1, 2.56, 23.95], [-7.02, -3.11, 25.03], [-7.56, -5.8, 24.81], [-6.06, 2.89, 25.41], [-3.65, -2.51, 36.41], [-6.03, 2.73, 36.39], [-4.64, 3.88, 35.15], [-5.12, -3.65, 35.14], [-3.84, -2.48, 33.64], [-5.91, 2.71, 33.62], [-4.64, 3.88, 32.21], [-5.13, -3.65, 32.2], [-3.84, -2.48, 30.77], [-5.92, 2.71, 30.78], [-4.64, 3.88, 29.34], [-5.1, -3.65, 29.37], [-3.86, -2.47, 27.89], [-5.9, 2.72, 27.93], [-4.5, 3.87, 26.48], [-5.14, -3.65, 26.72], [-2.78, 0.32, 36.41], [-1.81, -1.51, 36.39], [-0.42, -0.36, 35.15], [-4.25, -0.82, 35.14], [-2.97, 0.35, 33.64], [-1.69, -1.53, 33.62], [-0.42, -0.36, 32.21], [-4.26, -0.82, 32.2], [-2.96, 0.35, 30.76], [-1.7, -1.52, 30.76], [-0.43, -0.37, 29.31], [-4.24, -0.83, 29.35], [-3.02, 0.36, 27.83], [-1.71, -1.54, 27.81], [-3.57, 6.8, 26.42], [-4.33, -0.81, 26.64], [-7.87, 1.73, 36.41], [-6.9, -0.09, 36.39], [-5.51, 1.06, 35.15], [-9.34, 0.59, 35.14], [-8.06, 1.76, 33.64], [-6.78, -0.12, 33.62], [-5.51, 1.06, 32.21], [-9.35, 0.59, 32.2], [-8.06, 1.76, 30.77], [-6.79, -0.12, 30.76], [-5.51, 1.06, 29.34], [-9.32, 0.58, 29.35], [-8.06, 1.77, 27.9], [-6.77, -0.12, 27.78], [-5.4, 1.01, 26.4], [-9.39, 0.62, 26.68], [-8.74, -1.1, 36.41], [-7.77, -2.92, 36.39], [-6.38, -1.77, 35.15], [-2.51, 4.83, 35.14], [-8.93, -1.07, 33.64], [-7.65, -2.95, 33.62], [-6.38, -1.77, 32.21], [-2.52, 4.83, 32.2], [-8.93, -1.07, 30.76], [-7.67, -2.94, 30.76], [-6.38, -1.76, 29.29], [-2.5, 4.82, 29.32], [-8.92, -1.05, 27.84], [-7.62, -2.89, 27.86], [-6.15, -1.85, 26.32], [-2.64, 5.0, 26.58], [-1.91, 3.14, 36.41], [-0.94, 1.32, 36.39], [-7.25, -4.6, 35.15], [-3.38, 2.0, 35.14], [-2.1, 3.17, 33.64], [-0.82, 1.29, 33.62], [-7.25, -4.6, 32.21], [-3.39, 2.0, 32.2], [-2.09, 3.18, 30.74], [-0.84, 1.29, 30.77], [-7.26, -4.6, 29.31], [-3.37, 2.01, 29.34], [-2.12, 3.19, 27.76], [-0.83, 1.21, 27.91], [-7.0, -4.58, 26.39], [-3.61, 2.0, 26.68]], "largest_force_eV_per_A": 0.077}, "notes_on_the_results": {"warnings": ["The joined cell has rearranged, moving an atom of O in CaGe₂O₅ by 1.5 Å, and another search could end elsewhere.", "The crystals have begun to react or mix, and the values include that. These atoms have lost at least half of their shortest bonds to their own crystal, and are bonded to the other: 3 O of CaGe₂O₅ (from Ge to Ta)."]}, "run_times": ["structure search with the learned potential PET-MAD and D3 (208 atoms): 747 s on 16 vCPUs (AMD EPYC).", "r²SCAN+rVV10 potentials and edges of a bulk crystal in our DFT code (16 atoms): 7 s on 16 vCPUs (AMD EPYC).", "HSE06 band edges of a bulk crystal in our DFT code (16 atoms): 16 s on 16 vCPUs (AMD EPYC).", "r²SCAN+rVV10 relaxation of a slab in our DFT code, 5 runs (80 to 208 atoms): 84 to 2,274 s each on 16 vCPUs (Intel Xeon).", "r²SCAN+rVV10 single point of a slab in our DFT code, 2 runs (208 atoms): 206 to 309 s each on 60 vCPUs (Intel Xeon).", "r²SCAN+rVV10 single point of a slab in our DFT code, 3 runs (80 to 128 atoms): 47 to 203 s each on 16 vCPUs (AMD EPYC, Intel Xeon)."]}